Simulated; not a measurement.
{"reaction": "MoO2Cl2 + SiCl2 → MoO2(SiCl3)Cl", "what": "Insertion in the gas: SiCl2 inserts into the Mo–Cl bond.", "about": "One reaction of two uncharged molecules in the gas. The first is a precursor for atomic layer or chemical vapour deposition, a fragment of one or the product of its earlier exchanges, and the other a co-reactant, etchant, by-product or radical that it may meet. Such reactions run where doses overlap, and are only analogues of those on a surface. The reaction was listed by rule, so the same pair may react faster in another way, and its molecules may never have been made. Each is taken as a monomer, though some, such as BH3 and many of Al's, dimerise. Formulas show which atoms are joined, and no multiple bonds.", "method": {"program": "PySCF 2.15.1, in Gaussian basis sets with density fitting. Elements beyond Kr have scalar-relativistic core potentials, and lighter ones no relativity.", "search": "The learned potential OrbMol-v2 searched each molecule's shapes, conformers and spins. It sought the path from random guesses with the bonds half made, and by drawing the free molecules together, and followed each saddle down on both sides. Isomers of one complex are taken to interconvert freely.", "structures": "The lowest few forms of each molecule and the lowest path's saddles were relaxed in ωB97X-D3(BJ), in def2-TZVP with def2-SVP on C and H. So were that path's intermediates, and the reactants' complex and the deepest one where the potential binds them by over 34 kJ/mol, in one whole spin. That functional also gave the harmonic vibrations (by finite differences), the dipoles, the Mayer bond orders and the Hirshfeld charges, whose free atoms are spherical, spin-restricted Hartree–Fock ones.", "energies": "Single points on those structures in def2-TZVPD, with no counterpoise correction. ωB97M-V is the main method, and each molecule has the spin that is lowest in it. Open shells are unrestricted, and so is a singlet saddle, pair's complex or molecule with a partly filled d shell, where ωB97X-D3(BJ) finds that lower. Those states were tested for stability only in that functional, from which the others start. The d⁰ molecules of Cr, Ru and Os were tested too, unless a doubt says otherwise, but are taken as open shells only where all four functionals prefer that by 8 kJ/mol or more, since exact exchange favours it. Other singlet molecules are restricted and untested. r²SCAN has no exact exchange, and usually puts barriers too low. Spin–orbit coupling is left out, but for the levels of free O, OH and halogen atoms, which are from separate first-order PBE0 runs in our DFT code.", "CCSD(T)": "On restricted Hartree–Fock orbitals with a frozen core, in def2-TZVPP, plus MP2's change on going to def2-QZVPP. It isn't extrapolated to a complete basis. Transition metals' outer s and p shells, and the d shells of Ga to Br and In to I, are correlated in these valence bases with no counterpoise correction, which overbinds their saddles and complexes (by up to 26 kJ/mol, or 39%, in a few tests in MP2).", "thermal_terms": "Ideal gases at 1 bar, of rigid rotors with unscaled harmonic vibrations, each in one conformer. The entropy of modes under about 100 cm⁻¹ is damped by Grimme's formula. All the methods share these terms.", "rates": "Transition-state theory from the free reactants over each saddle, with Eckart's tunnelling. That is in series with their meeting, as hard spheres 5 Å across, and with the products' parting, by detailed balance with such a meeting (or for a single product, with its falling apart at kT/h). They're forward rates, in the limit of high pressure, with any complex in a steady state. An error of 10 kJ/mol changes one eightfold at 300 °C. The shared entropies' error can be tenfold too, and isn't in the spread."}, "known_errors": ["Against measurements on small molecules, ωB97M-V missed three of our five marks. Its reaction enthalpies are off by 7 kJ/mol on average (8%) in 27 cases with no transition metal, which passed, and by 20 (24%) in 14 with one, which missed. Its 16 rates of abstraction are off threefold on average, which passed. Its 12 other rates are off twentyfold, and their changes between like cases by 106%, which missed. The worst are its only two of transition metals: Ti(NMe2)4 with NH3 is ten million times too slow, for no known reason, and Fe(CO)4 with H2, which changes spin, 20,000 times too fast. Its 20 activation energies are off by 7 kJ/mol (42%), which missed. In that order CCSD(T), which lacks that Ti case, is off by 6%, 16%, elevenfold, eightfold and 21%. Four more cases have no calculated rate. Nearly all the rates are of silanes and germanes, and none is of Mo, W, Ru, Rh or Ir, nor of an exchange between centres, a silylation, an addition to an oxo or a transfer of O.", "In 47 random cases with a rate, most of them small, a separate search from other random starts gave one over ten times higher in 1 (2%), by 300,000 times, and over ten times lower in 2.", "DFT refines only the potential's lowest saddle for a stage, unless that fails. "], "molecules": {"MoO2Cl2": {"spin": "singlet", "reacting_bonds": ["Mo–Cl 2.24 Å, order 1.00"], "charges_e": ["Mo +0.89"], "dipole_D": 1.02, "symmetry_number": 2}, "SiCl2": {"spin": "singlet", "dipole_D": 0.89, "symmetry_number": 2}, "MoO2(SiCl3)Cl": {"spin": "singlet", "reacting_bonds": ["Mo–Si 2.53 Å, order 0.89", "Si–Cl 2.03 Å, order 1.22"], "charges_e": ["Mo +0.77", "Si +0.21"], "dipole_D": 1.07, "symmetry_number": 1}}, "the_parted_bond_in_the_product": "Mo–Cl 3.70 Å, order 0.05", "reaction_enthalpy_at_298_K_kJ_mol": {"ωB97M-V": -112.2, "PW6B95-D3(BJ)": -114.8, "PBE0-D3(BJ)": -128.2, "r²SCAN-D4": -120.2, "CCSD(T)": -116.6, "range": "16.0 kJ/mol, 14% of their mean size", "signs": "agree"}, "of_which_zero_point_kJ_mol": 5.0, "reaction_entropy_at_298_K_J_mol_K": -163.2, "ωB97M-V_reaction_free_energy_at_1_bar_kJ_mol": {"100 °C": -50.2, "200 °C": -32.3, "300 °C": -14.4, "400 °C": 3.6}, "paths": [{"whole_spin": "singlet", "tries": 64, "path": "The lowest found. A lower one may exist.", "stages": [{"no_barrier": "On the potential the free reactants can fall together into the product with no barrier. ωB97X-D3(BJ) single points at 21 places on that approach, from +0 to -154 kJ/mol over those molecules in their lowest spins, show none over 4 kJ/mol, though one between two of them wouldn't show, and that functional and basis tend to bind more than ωB97M-V does."}], "lowest_complexes_found": [{"what": "the reactants' complex", "enthalpy_over_the_free_reactants_at_298_K_kJ_mol": {"ωB97M-V": -35.0, "PW6B95-D3(BJ)": -50.2, "PBE0-D3(BJ)": -49.2, "r²SCAN-D4": -53.1, "range": "18.1 kJ/mol, 39% of their mean size", "signs": "agree"}, "entropy_at_298_K_J_mol_K": -170.5, "parting": ["Mo–Cl 2.22 Å, order 1.11"], "forming": ["Mo–Si 3.16 Å, order 0.12", "Si–Cl 4.18 Å, order 0.00"], "other_bonds_between_the_two": ["Mo–Cl 2.74 Å, order 0.44", "O–Si 1.90 Å, order 0.60"], "charge_on_the_first_reactants_atoms_e": 0.12}]}], "rates": {"no_saddle": "The methods enter only by the reaction's free energy, so their agreement says nothing of the rate's error.", "°C": [100, 200, 300, 400], "log10_rate_constant_cm3_per_molecule_and_s": {"hard spheres": [-9.6, -9.5, -9.5, -9.4]}, "ωB97M-V_log10_chance_per_collision": [0.0, 0.0, 0.0, 0.0], "ωB97M-V_limited_at_300_°C_by": "the reactants' meeting, so this is only a ceiling, and the need to line up can make the real rate far lower"}, "doubts": ["A single product has to lose its energy in collisions, so at a reactor's low pressure the rate can be far lower, or the product may fall apart in another way.", "Some of these results are doubtful; see the notes after them."], "notes_on_the_results": {"doubts": ["In ωB97X-D3(BJ) MoO2(SiCl3)Cl has a singlet form at least 41 kJ/mol lower, in which a new Si–O bond has formed, so it may not last."]}, "run_times": ["search over shapes, conformers and spins, with the learned potential OrbMol-v2, 3 runs (3 to 8 atoms): 10 to 29 s each on 4 vCPUs (AMD EPYC).", "ωB97X-D3(BJ) relaxations and vibrations, and single points in four functionals, in PySCF, 2 runs (5 to 8 atoms): 182 to 945 s each on 8 vCPUs (Intel Xeon).", "ωB97X-D3(BJ) relaxations and vibrations, and single points in four functionals, in PySCF (3 atoms): 74 s on 4 vCPUs (AMD EPYC).", "search for a reaction's path, with the learned potential OrbMol-v2 (8 atoms): 97 s on 16 vCPUs (Intel Xeon).", "ωB97X-D3(BJ) single points along a path, in PySCF (8 atoms): 267 s on 8 vCPUs (AMD EPYC).", "ωB97X-D3(BJ) relaxation of a complex, its vibrations, and single points in four functionals, in PySCF (8 atoms): 814 s on 8 vCPUs (Intel Xeon).", "CCSD(T) in a triple-zeta basis, and MP2 in that and a quadruple-zeta one, in PySCF (5 atoms): 304 s on 8 vCPUs (AMD EPYC).", "CCSD(T) in a triple-zeta basis, and MP2 in that and a quadruple-zeta one, in PySCF (3 atoms): 32 s on 4 vCPUs (AMD EPYC).", "CCSD(T) in a triple-zeta basis, and MP2 in that and a quadruple-zeta one, in PySCF (8 atoms): 2,007 s on 16 vCPUs (AMD EPYC)."]}